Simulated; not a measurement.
{"material": "amorphous La₄₉Si₄₅Ti₆ oxide", "family": "silicate, aluminate and oxynitride glasses", "design": {"Al": 0, "Mg": 0, "Sr": 0, "La": 49, "Y": 0, "Sc": 0, "Ta": 0, "Ti": 6, "nitrogen": 0}, "nominal_atomic_percent": {"La": 17.79, "Si": 16.33, "Ti": 2.18, "O": 63.7}, "method": "One small cell of this glass, which a learned potential quenched from the melt. r²SCAN in the DFT code relaxed the atoms without spin, in a cell whose volume the potential had set, and HSE06 was run on the result. A gap lies between a cell's highest filled and lowest empty levels at Γ, so tail and defect states count. The formation energy is from the elements' crystals and O₂ and N₂ molecules, with no correction. The quench is many orders of magnitude faster than any real melt's, and the glass has no hydrogen or pores, so a deposited film may be denser or lighter. This composition may crystallise or unmix when it is really melted.", "check_against_measurements": "None of these values has been checked against measurements.", "atoms_in_the_cell": {"La": 14, "O": 49, "Si": 13, "Ti": 1}, "shows_crystalline_order": false, "formation_energy_ev_per_atom": -3.362, "r2scan_gap_ev": 3.983, "hse06_gap_ev": 5.21, "relaxation": {"converged": true, "steps": 13, "energy_change_ev": -0.135, "largest_force_left_ev_per_angstrom": 0.041}, "structure_from_the_learned_potential": {"cubic_cell_side_angstrom": 10.454, "positions_angstrom": {"La": [[2.454, 9.949, 0.946], [10.031, 6.621, 10.41], [2.638, 3.38, 9.63], [2.663, 6.405, 2.83], [5.122, 1.361, 2.834], [9.724, 8.926, 7.075], [0.001, 2.481, 6.309], [1.541, 6.178, 6.935], [6.052, 1.977, 6.46], [2.922, 9.601, 5.051], [8.938, 5.938, 4.166], [8.018, 3.342, 10.196], [5.575, 6.557, 5.847], [7.945, 10.202, 0.664]], "O": [[4.755, 2.802, 8.647], [3.196, 5.643, 5.074], [6.537, 7.502, 1.377], [7.51, 7.698, 7.216], [0.802, 2.618, 2.696], [8.431, 8.29, 9.65], [9.939, 4.354, 0.969], [3.081, 3.16, 4.005], [2.078, 4.436, 1.234], [2.841, 5.794, 8.966], [6.113, 9.069, 8.992], [8.642, 5.245, 8.75], [4.854, 3.916, 5.905], [6.722, 2.441, 4.253], [4.357, 8.471, 6.979], [0.337, 7.363, 8.446], [0.479, 2.935, 8.664], [4.315, 6.32, 0.663], [8.799, 3.856, 3.486], [3.619, 8.388, 9.514], [7.196, 9.901, 3.272], [6.578, 4.824, 0.873], [10.218, 9.731, 1.512], [9.319, 1.296, 10.06], [9.04, 1.274, 3.91], [8.028, 10.415, 5.906], [6.588, 1.266, 9.761], [2.759, 0.825, 2.841], [4.667, 0.704, 5.079], [7.559, 2.004, 1.828], [9.763, 7.304, 2.328], [2.173, 3.713, 6.509], [1.43, 1.252, 4.969], [0.078, 0.529, 7.81], [1.933, 7.331, 0.598], [6.923, 7.219, 4.099], [0.727, 5.189, 3.307], [4.141, 1.577, 0.45], [7.436, 5.248, 6.154], [8.251, 3.07, 7.343], [1.58, 8.609, 3.066], [1.565, 1.083, 10.022], [4.323, 0.288, 8.537], [4.934, 9.66, 1.954], [9.935, 4.951, 6.38], [6.26, 6.567, 9.359], [1.248, 8.241, 5.977], [9.599, 9.166, 4.157], [4.389, 7.843, 3.869]], "Si": [[8.048, 2.469, 3.314], [1.959, 1.979, 3.634], [5.981, 6.244, 0.498], [3.337, 4.024, 5.416], [3.155, 6.904, 10.08], [5.012, 1.464, 9.536], [10.422, 8.724, 2.757], [0.675, 4.128, 2.057], [8.383, 10.284, 4.353], [8.513, 4.705, 7.226], [7.152, 7.815, 8.766], [4.598, 9.14, 8.41], [0.216, 1.393, 9.194]], "Ti": [[5.933, 8.378, 2.939]]}}, "structure_relaxed_by_dft": {"cubic_cell_side_angstrom": 10.454, "positions_angstrom": {"La": [[2.434, 9.98, 0.933], [10.017, 6.605, 10.388], [2.653, 3.368, 9.579], [2.684, 6.368, 2.811], [5.172, 1.377, 2.804], [9.709, 8.933, 7.07], [10.434, 2.56, 6.214], [1.553, 6.208, 6.937], [6.06, 1.92, 6.431], [2.908, 9.615, 5.045], [8.911, 5.956, 4.151], [8.021, 3.321, 10.168], [5.595, 6.594, 5.869], [8.013, 10.224, 0.718]], "O": [[4.815, 2.785, 8.646], [3.23, 5.641, 5.065], [6.493, 7.388, 1.473], [7.53, 7.684, 7.268], [0.834, 2.61, 2.673], [8.402, 8.29, 9.718], [9.873, 4.335, 1.019], [3.085, 3.169, 3.993], [2.041, 4.435, 1.184], [2.841, 5.81, 8.964], [6.106, 9.077, 8.963], [8.612, 5.259, 8.767], [4.857, 3.876, 5.908], [6.744, 2.402, 4.247], [4.299, 8.494, 6.979], [0.323, 7.39, 8.453], [0.462, 2.969, 8.657], [4.276, 6.316, 0.667], [8.899, 3.789, 3.681], [3.616, 8.398, 9.523], [7.225, 9.91, 3.227], [6.484, 4.751, 0.848], [10.311, 9.792, 1.563], [9.319, 1.24, 9.966], [9.062, 1.228, 3.962], [7.952, 10.351, 5.893], [6.556, 1.237, 9.89], [2.79, 0.814, 2.832], [4.689, 0.672, 5.022], [7.67, 2.046, 1.859], [9.724, 7.353, 2.301], [2.173, 3.718, 6.487], [1.459, 1.249, 4.95], [0.078, 0.597, 7.687], [1.923, 7.361, 0.601], [6.955, 7.311, 4.182], [0.738, 5.202, 3.274], [4.061, 1.62, 0.422], [7.428, 5.276, 6.144], [8.25, 3.105, 7.338], [1.587, 8.564, 3.094], [1.557, 1.035, 9.917], [4.32, 0.291, 8.555], [4.969, 9.663, 1.932], [9.926, 5.022, 6.406], [6.248, 6.583, 9.398], [1.191, 8.203, 5.95], [9.606, 9.146, 4.179], [4.404, 7.86, 3.882]], "Si": [[8.11, 2.446, 3.373], [1.988, 1.972, 3.614], [5.937, 6.194, 0.511], [3.35, 4.026, 5.411], [3.134, 6.921, 10.078], [5.004, 1.466, 9.563], [10.438, 8.727, 2.774], [0.666, 4.12, 2.04], [8.373, 10.246, 4.361], [8.497, 4.738, 7.23], [7.144, 7.822, 8.802], [4.586, 9.146, 8.414], [0.215, 1.406, 9.1]], "Ti": [[5.915, 8.379, 2.95]]}}, "run_times": ["a learned potential's quench at 7 K/ps in LAMMPS, 4 melts to a run, 4 runs (397 to 402 atoms): 2,905 to 3,108 s each on 4 vCPUs (AMD EPYC).", "a learned potential's quench of 6 small cells in LAMMPS (80 atoms): 340 s on 4 vCPUs (AMD EPYC).", "r²SCAN relaxation, 6 runs (77 to 80 atoms): 44 to 117 s each on 16 vCPUs (Intel Xeon).", "r²SCAN single point, 6 runs (77 to 80 atoms): 9 to 20 s each on 16 vCPUs (Intel Xeon).", "HSE06 single point, 6 runs (77 to 80 atoms): 23 to 45 s each on 16 vCPUs (Intel Xeon)."]}